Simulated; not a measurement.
{"formula": "Fr3Rb5H8", "space_group": "R-3m", "property": "band gap", "method": {"name": "HSE06, without phonons or spin–orbit coupling, but for the values that name the coupling", "program": "dft", "known_error": "In our tests on 150 semiconductors to which it gave 1 to 4 eV, HSE06 missed the measured gap by 0.3 eV on average, and was up to about 1 eV too narrow in ionic ones."}, "notes": ["The change that spin–orbit coupling makes to the gap is from HSE06 made self-consistent with it.", "The remaining notes are on the crystal's structure and ground state.", "Nearly all the compounds of Fr from which the hull is built are copies of like elements' compounds, so a missing competing phase is likelier than usual."], "structure": {"cell": {"a": 8.661, "c": 21.304}, "sites": [["Fr", "9d", 0.5, 0, 0.5], ["Rb", "3a", 0, 0, 0], ["Rb", "3b", 0, 0, 0.5], ["Rb", "9e", 0.5, 0, 0], ["H", "6c", 0, 0, 0.2573], ["H", "18h", 0.1619, 0.8381, 0.5882]], "relaxed_in": "r²SCAN+rVV10", "starting_structure": "a guess, made by putting other elements into another crystal's structure, with its cell estimated from like compounds, by learned potentials and a fit to DFT's volumes"}, "values": {"band_gap_eV": 2.98, "gap_type": "direct", "valence_top_at": "Γ", "conduction_bottom_at": "Γ", "least_direct_gap_eV": 2.98, "band_gap_with_spin_orbit_eV": 2.96, "least_direct_gap_with_spin_orbit_eV": 2.96}, "ground_state": {"method": "r²SCAN+rVV10", "program": "dft", "energy_above_hull_meV_per_atom": 11, "band_gap_eV": 2.33, "band_gap_with_spin_orbit_eV": 2.32, "magnetic_order": "none"}, "run_times": {"this_property": ["HSE06 single point with band energies (16 atoms, 3×3×3 k-mesh, bands at 2 k-points): 26 s on 32 vCPUs (Intel Xeon).", "HSE06 single point (16 atoms, 2×2×2 k-mesh): 10 s on 16 vCPUs (Intel Xeon).", "HSE06+SOC single point (16 atoms, 2×2×2 k-mesh): 4.5 min on 32 vCPUs (Intel Xeon).", "Together these used 2.7 vCPU-hours."]}}